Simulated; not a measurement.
{"material": "R-3m AgScO₂(01-12) on I4/mmm Rb₂CaH₄(001)", "family": "junctions of semiconductors and insulators", "design": {"substrate": "Rb2CaH4", "film": "AgScO2", "fit": 1}, "method": "One abrupt interface between two stoichiometric slabs in vacuum, at 0 K, with the film strained to the substrate. Indices are on the axes of each space group's standard setting. Each crystal was relaxed beforehand in r²SCAN+rVV10 in VASP. The learned potential PET-MAD ranked its faces and endings, and with D3 chose the arrangement, and but for magnetic metals and some other magnets set the film's thinning and inner displacements and each slab's far face, which DFT holds as they are. r²SCAN+rVV10 in our DFT code (PAW, 480 eV, dipole correction) relaxed up to 6 Å on each side of the interface, and the same atoms of each slab alone, for up to three pairs of endings. The values are those of the pair with the highest work of separation less the cost of its two cuts, which is the potential's less what the bare slabs gain in DFT. Band edges are those of the unstrained bulk crystals in HSE06, plus any spin–orbit shift from r²SCAN in VASP, lined up by the atoms' potentials in each slab's middle, and followed to the interface along any field there.", "check_against_measurements": {"summary": "The valence offsets were compared with published measurements on 103 pairs, whatever face was measured, and the conduction offsets on 40, many of them derived from measured gaps. They were 0.91 and 0.93 eV off (root mean square). Half of the valence offsets were within 0.38 eV, but 19 missed by over 1 eV, and the worst by 3.9 eV. Sorted afterwards, those with a face that is said to be made neutral by a partly filled plane, or with a warning of a field, did no better than predicting no change, and those with a gap of over 6 eV were about 1.2 eV off. The work and the dipole are unchecked. About a fifth of the library was added after this comparison: most of its magnets, ordered alloys and semimetals, every crystal of over 24 atoms, and those with Pr, Nd or a noble gas.", "properties": {"valence offset": {"bar": "missed, with a mean error in a change of 0.92 eV, against a bar of 0.35 and 1.76 for predicting no change", "least_change_taken_as_resolved": "0.95 eV"}, "conduction offset": {"bar": "missed, with a mean error in a change of 0.70 eV, against a bar of 0.35 and 1.42 for predicting no change", "least_change_taken_as_resolved": "0.95 eV"}}}, "known_limit": "Our DFT code often warns that a k-mesh, which is shifted off Γ, lacks the crystal's symmetry. For 107 bulk crystals with that warning, the HSE06 gaps were within 0.1 eV of VASP's. Its effect on the slabs is untested.", "warnings": ["Nothing tests how far the two crystals would react in time, or whether this interface could be grown. Other faces, endings or oxygen contents can give very different values."], "substrate": {"formula": "Rb2CaH4", "space_group": "I4/mmm", "lattice_lengths_A": [4.459, 4.459, 14.713], "face": "(001)", "cells_in_the_ending": 1, "outer_planes_before_relaxing": "RbH, CaH₂ at 2.3 Å", "on_the_relaxed_bare_face": "each element's outermost atom lies at a depth of 0.0 Å for H, 0.1 Å for Rb and 2.3 Å for Ca", "hse06_gap_eV": 4.43, "r2scan_rvv10_gap_without_spin_orbit_coupling_eV": 3.72, "spin_orbit_coupling_included": true, "bare_ionisation_energy_eV": 4.67, "bare_electron_affinity_eV": 0.24}, "film": {"formula": "AgScO2", "space_group": "R-3m", "lattice_lengths_A": [3.199, 3.199, 18.572], "face": "(01-12)", "cells_in_the_ending": 1, "outer_planes_before_relaxing": "O, AgSc at 0.6 Å, O at 1.2 Å, O at 2.7 Å", "on_the_relaxed_bare_face": "each element's outermost atom lies at a depth of 0.0 Å for O, 0.7 Å for Sc and 0.7 Å for Ag", "note": "The lattice lengths are the unstrained crystal's, and the bare levels the strained film's.", "hse06_gap_eV": 3.52, "r2scan_rvv10_gap_without_spin_orbit_coupling_eV": 2.52, "spin_orbit_coupling_included": true, "bare_ionisation_energy_eV": 6.25, "bare_electron_affinity_eV": 2.73}, "fit": "2 cells of AgScO₂(01-12) on 2 of Rb₂CaH₄(001), with [01-1-1] along [1-10], in 39.8 Å² and 98 atoms; the film is strained by −1.5% and −2.4% in the plane and +1.9% along its normal", "values": {"valence_offset_eV": -0.08, "conduction_offset_eV": -0.99, "work_of_separation_J_per_m2": 0.51, "shortest_distance_across_A": 2.26, "interface_dipole_eV": 1.5, "alignment": "between types I and II, as the two valence edges are nearly level"}, "standard_errors": {}, "definitions": {"valence_offset_eV": "The film's valence edge less the substrate's.", "conduction_offset_eV": "The film's conduction edge less the substrate's.", "work_of_separation_J_per_m2": "The energy to part the interface into two relaxed slabs, with the film still strained.", "shortest_distance_across_A": "The shortest distance between an atom of the substrate and one of the film.", "interface_dipole_eV": "How far joining raises the film's levels against the substrate's, from where a common vacuum level puts them."}, "search": ["the learned potential PET-MAD, with D3's dispersion, relaxed 32 placings, and has a work of separation of 0.60 J/m² for this one", "Rb₂CaH₄ ends, before relaxing and in one cell of its face, in RbH, CaH₂ at 2.3 Å", "AgScO₂ ends, before relaxing and in one cell of its face, in O, AgSc at 0.6 Å, O at 1.2 Å, O at 2.7 Å"], "other_endings": [], "bonding": "shortest distance across 2.26 Å (Sc–H, the film's atom first); contacts within 1.17 times their covalent radii and 0.7 Å of both atoms' shortest: Sc–H 2.5 per nm² at 2.26 Å, O–Rb 10.1 per nm² at 2.97–3.16 Å, Sc–Rb 2.5 per nm² at 3.13 Å, Ag–Rb 5.0 per nm² at 3.32–3.33 Å", "structure": {"cell_A": [[4.459, 4.459, 0.0], [-4.459, 4.459, 0.0], [0.0, 0.0, 51.84]], "symbols": "H Rb Ca H H Rb H H Rb Ca H H Rb H H Rb Ca H H Rb H H Rb Ca H H Rb H H Rb Ca H H Rb H H Rb Ca H H Rb H O Ag Sc O O Ag Sc O O Ag Sc O O Ag Sc O O Ag Sc O O Ag Sc O O Ag Sc O O Ag Sc O O Ag Sc O O Ag Sc O O Ag Sc O O Ag Sc O O Ag Sc O O Ag Sc O", "substrate_atoms": 42, "positions_from_the_learned_potential_A": [[0.0, 8.91, 6.62], [-2.23, 6.68, 6.71], [4.46, 4.46, 8.91], [2.23, 4.46, 8.93], [0.0, 6.69, 8.93], [2.23, 2.23, 11.08], [4.46, 4.46, 11.21], [2.23, 2.23, 13.96], [0.0, 0.0, 14.08], [2.23, 2.23, 16.26], [-0.0, 6.69, 16.26], [2.23, 4.46, 16.26], [4.46, 4.46, 18.44], [2.23, 2.23, 18.56], [0.0, 0.0, 21.32], [2.23, 2.23, 21.44], [4.43, 4.43, 23.64], [-2.25, 4.45, 23.62], [-0.03, 2.22, 23.62], [2.15, 2.16, 25.74], [-0.16, 8.73, 26.13], [0.0, 4.45, 6.62], [2.23, 6.68, 6.71], [-0.0, 4.46, 8.91], [-2.23, 4.46, 8.93], [0.0, 2.23, 8.93], [2.23, 6.69, 11.08], [-0.0, 4.46, 11.21], [-2.23, 2.23, 13.96], [0.0, 4.46, 14.08], [2.23, 6.69, 16.26], [-0.0, 2.23, 16.26], [-2.23, 4.46, 16.26], [-0.0, 4.46, 18.44], [2.23, 6.69, 18.56], [0.0, 4.46, 21.32], [-2.23, 2.23, 21.44], [0.02, 4.48, 23.61], [2.24, 4.45, 23.45], [0.01, 6.71, 23.46], [-2.22, 2.25, 25.64], [0.31, 4.74, 25.76], [-0.23, 1.92, 45.22], [2.85, 5.01, 44.55], [-0.63, 3.75, 44.53], [1.45, 3.6, 44.0], [-0.86, 3.53, 42.53], [2.23, 6.61, 41.88], [1.14, 3.3, 41.94], [0.85, 5.24, 41.26], [0.74, 2.88, 39.87], [-0.64, 1.53, 39.24], [0.48, 4.87, 39.24], [2.45, 4.63, 38.6], [0.17, 4.54, 37.17], [-1.21, 3.19, 36.53], [2.14, 4.3, 36.53], [1.88, 6.29, 35.9], [-0.4, 6.21, 34.46], [0.45, 2.62, 33.83], [1.57, 5.96, 33.83], [-0.92, 1.26, 33.19], [1.22, 5.62, 31.79], [-0.16, 4.25, 31.26], [3.17, 5.31, 31.13], [-1.52, 2.89, 30.63], [0.66, 7.21, 29.05], [-0.73, 5.76, 28.55], [-1.7, 2.71, 28.68], [0.06, 2.24, 27.81], [-2.46, 4.15, 45.22], [0.62, 7.24, 44.55], [-2.86, 5.98, 44.53], [-0.78, 5.83, 44.0], [-3.09, 5.76, 42.53], [-0.0, 8.84, 41.88], [-1.09, 5.53, 41.94], [-1.38, 7.47, 41.26], [-1.49, 5.11, 39.87], [-2.87, 3.76, 39.24], [-1.75, 7.1, 39.24], [0.22, 6.86, 38.6], [-2.06, 6.77, 37.17], [-3.44, 5.42, 36.53], [-0.09, 6.53, 36.53], [-0.35, 8.52, 35.9], [1.83, 3.98, 34.46], [-1.78, 4.85, 33.83], [-0.66, 8.19, 33.83], [-3.15, 3.49, 33.19], [-1.04, 7.82, 31.78], [-2.43, 6.43, 31.14], [0.9, 7.57, 31.13], [-3.8, 5.07, 30.43], [2.8, 5.07, 29.05], [1.35, 3.68, 28.58], [-4.12, 4.75, 28.33], [-2.18, 4.47, 27.8]], "relaxed_positions_A": [[0.0, 8.91, 6.62], [-2.23, 6.68, 6.71], [4.46, 4.46, 8.91], [2.23, 4.46, 8.93], [0.0, 6.69, 8.93], [2.23, 2.23, 11.08], [4.46, 4.46, 11.21], [2.23, 2.23, 13.96], [0.0, 0.0, 14.08], [2.23, 2.23, 16.26], [0.0, 6.69, 16.26], [2.23, 4.46, 16.26], [4.46, 4.46, 18.44], [2.23, 2.23, 18.56], [0.0, 0.0, 21.32], [2.23, 2.23, 21.44], [4.44, 4.43, 23.62], [-2.24, 4.45, 23.64], [-0.02, 2.21, 23.64], [2.16, 2.15, 25.73], [-0.18, 8.72, 26.17], [0.0, 4.45, 6.62], [2.23, 6.68, 6.71], [-0.0, 4.46, 8.91], [-2.23, 4.46, 8.93], [0.0, 2.23, 8.93], [2.23, 6.69, 11.08], [0.0, 4.46, 11.21], [-2.23, 2.23, 13.96], [0.0, 4.46, 14.08], [2.23, 6.69, 16.26], [0.0, 2.23, 16.26], [-2.23, 4.46, 16.26], [0.0, 4.46, 18.44], [2.23, 6.69, 18.56], [0.0, 4.46, 21.32], [-2.23, 2.23, 21.44], [0.03, 4.48, 23.61], [2.25, 4.47, 23.49], [0.02, 6.7, 23.49], [-2.2, 2.26, 25.6], [0.28, 4.74, 25.8], [-0.22, 1.95, 45.23], [2.87, 5.04, 44.56], [-0.61, 3.78, 44.54], [1.46, 3.63, 44.01], [-0.84, 3.55, 42.54], [2.24, 6.64, 41.89], [1.16, 3.32, 41.95], [0.87, 5.26, 41.27], [0.75, 2.91, 39.88], [-0.63, 1.55, 39.25], [0.49, 4.9, 39.25], [2.46, 4.65, 38.61], [0.18, 4.57, 37.18], [-1.19, 3.21, 36.54], [2.15, 4.33, 36.54], [1.89, 6.32, 35.91], [-0.39, 6.23, 34.47], [0.47, 2.65, 33.84], [1.59, 5.99, 33.84], [-0.9, 1.29, 33.2], [1.22, 5.63, 31.81], [-0.16, 4.26, 31.24], [3.17, 5.31, 31.13], [-1.53, 2.89, 30.62], [0.64, 7.19, 29.07], [-0.75, 5.75, 28.55], [-1.72, 2.69, 28.66], [0.05, 2.22, 27.82], [-2.45, 4.18, 45.23], [0.64, 7.27, 44.56], [-2.84, 6.01, 44.54], [-0.76, 5.86, 44.01], [-3.07, 5.78, 42.54], [0.01, 8.87, 41.89], [-1.07, 5.55, 41.95], [-1.36, 7.49, 41.27], [-1.48, 5.14, 39.88], [-2.86, 3.78, 39.25], [-1.74, 7.13, 39.25], [0.23, 6.88, 38.61], [-2.05, 6.8, 37.18], [-3.42, 5.44, 36.54], [-0.08, 6.56, 36.54], [-0.34, 8.54, 35.91], [1.84, 4.0, 34.47], [-1.76, 4.88, 33.84], [-0.64, 8.22, 33.84], [-3.13, 3.52, 33.2], [-1.05, 7.83, 31.8], [-2.43, 6.44, 31.13], [0.9, 7.58, 31.13], [-3.8, 5.07, 30.44], [2.78, 5.05, 29.07], [1.34, 3.66, 28.57], [-4.15, 4.73, 28.32], [-2.2, 4.46, 27.82]], "largest_force_eV_per_A": 0.065}, "run_times": ["structure search with the learned potential PET-MAD and D3 (98 atoms): 133 s on 16 vCPUs (AMD EPYC).", "r²SCAN+rVV10 potentials and edges of a bulk crystal in our DFT code, 2 runs (4 to 7 atoms): 5 to 9 s each on 16 vCPUs (AMD EPYC).", "HSE06 band edges of a bulk crystal in our DFT code, 2 runs (4 to 7 atoms): 9 s each on 16 vCPUs (AMD EPYC, Intel Xeon).", "r²SCAN+rVV10 relaxation of a slab in our DFT code, 3 runs (42 to 98 atoms): 21 to 412 s each on 16 vCPUs (AMD EPYC, Intel Xeon).", "r²SCAN+rVV10 single point of a slab in our DFT code, 3 runs (42 to 98 atoms): 18 to 134 s each on 16 vCPUs (Intel Xeon)."]}